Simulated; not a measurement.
{"property": "local vibrational modes of a defect", "host": "4H-SiC", "formula": "SiC", "defect": "Sc on a site of Si paired with an interstitial O", "symbol": "Sc_Si–O_i", "charge": "-3", "space_group_of_the_host": "P6_3mc", "series": ["Local modes of an interstitial O paired with another defect, in 4H-SiC", "Local modes of Sc_Si–O_i in 4H-SiC, by charge", "Local modes of Sc_Si–O_i(-3) across hosts"], "method": "Every value is calculated by DFT, and not measured, in the plane-wave PAW program VASP 6.6.1, and is in the meta-GGA r²SCAN unless it's under another method's name. The cell has 96 sites, on the lattice of r²SCAN in our DFT code, with one mean-value k-point, a cutoff of 500 eV and the PAW files C_GW_new, O_GW_new, Sc_sv_GW and Si. Its charge has a uniform background, and its forces no correction for that. Each run began with a rough one in PBEsol, from neutral atoms, whose mismatch in charge can set off a BRMIX warning there. The form and spin that it starts from were the lowest at this charge in HSE06, in a search of many sites, shapes and spins in our DFT code, on an earlier build, in which this charge is stable for some Fermi levels. That leaves out states whose carrier spreads into the host's bands. Such a search misses a lower form in about 4% of cases. r²SCAN relaxed that start, and moved the light atom (O#1) by ±0.02 Å along three axes. The other force constants began as the perfect supercell's in r²SCAN, with guessed springs for new bonds. Those that a local mode needs were then calculated, by further moves along it, until at least 95% of it lay along calculated moves. That analysis is by our own code. To compare methods, the screened hybrid HSE06 and the GGAs PBEsol and RPBE were each set to relax the defect in that cell, and to move one light atom there along its stiffest axis. All keep that one lattice. Each method's own would change its values. There is no dispersion term, spin–orbit coupling, temperature or zero-point expansion of the lattice.", "lab_check": "For modes of heavier atoms, r²SCAN passed a check against 45 measured lines in semiconductors, with none in an oxide. It found no mode for one. Its harmonic values of the rest were 2.0% off on average and 9% at worst, and its changes between defects in one host were 8% off, with the right sign in 269 of the 270 that were over 3%. HSE06 was about 2% off, and PBEsol and RPBE 3 to 4% too low. Over both H and heavier atoms, 45 isotope shifts were 4.6% off. Most of the measured lines were read in abstracts, reviews and tables, and no mode in a gap of the host's bands was among them.", "known_error": "In 95 defects in oxides, nitrides and other crystals with wide gaps, a cell of about twice this size changed local modes by 0.5% on average and 2.6% at most, but for one that relaxed otherwise. A 2×2×2 k-mesh changed those of about 120 defects by 0.2% on average and 3% at most. Harder PAW files at 950 eV changed 115 defects' modes by 0.5% on average and 7% at most. Moving every atom changed three defects' by at most 0.2%. A mode near a band's edge can count as local in one cell and not in another, and one can be missed if it's weakly localised, above all in a gap, or if it lies mostly on a displaced neighbour. Under 1,000 cm⁻¹ HSE06's values, which come from its forces, are now and then rough. ", "definitions": "A local mode here lies outside the perfect crystal's phonon bands (over 1% above their top, or in a gap and 2.5% clear of them), and has at least 30% of its kinetic energy on the light atoms and their neighbours. The defect's other atoms may have modes of their own, which are given apart, and only where they were calculated and lie over 2% above the bands. The point group is that of the atoms within about 3 Å of the defect, to 0.05 Å. Modes that it makes degenerate are given as one, at their mean, since the cell's shape and its k-points can split them, and can lower the point group too. Wavenumbers are harmonic unless they're called anharmonic, and are for each element's commonest isotope. Whether a mode shows in infrared absorption or Raman scattering isn't calculated. A light atom's force constants and own wavenumbers are with every other atom held, along its three principal axes, and aren't lines of a spectrum. Its quartiles are those of the wavenumbers among which its kinetic energy along that axis is shared once all atoms move. Inside the host's bands these are rough, since they rest mostly on the perfect crystal's force constants, and are no sharp lines. A small v is a vacancy.", "structure_in_r²SCAN": {"shape": "One O lies between the sites, with 3 Si at 1.75 to 1.78 Å, 1 Sc at 1.97 Å and 2 C at 2.29 Å. One Sc lies on a 4-fold site of Si, with 1 O at 1.97 Å and 4 C at 2.14 to 2.22 Å. Those two atoms are 1.97 Å apart.", "point_group": "Cs", "atoms_Å": {"O#1": "0.000 0.000 0.000", "Si#2": "0.002 -0.066 1.753", "Si#3": "-1.464 0.790 -0.633", "Si#4": "1.465 0.792 -0.632", "Sc#5": "0.001 -1.821 -0.758"}, "largest_force_left_eV/Å": 0.008}, "electrons_in_r²SCAN": {"net_spin_μB": 0, "least_gap_within_one_spin_at_the_k_point_eV": 2.54, "energies_of_other_net_spins_above_it_unrelaxed_eV": {"2 μB": 2.6}}, "top_of_the_host's_phonon_bands_in_r²SCAN": "956 cm⁻¹, from the force constants of a perfect cell of 160 sites. Those lack the long-range field of the longest longitudinal optical waves, which may lie higher, or in a gap. Without that field a gap among the optical bands can also close, and a mode in it then isn't listed.", "local_modes": "In r²SCAN none was found about O#1, whose motion is shared among the host's own modes, or only weakly localised.", "light_atoms_in_r²SCAN": [{"atom": "O#1", "neighbours_Å": {"Si#2": 1.754, "Si#3": 1.78, "Si#4": 1.782, "Sc#5": 1.973}, "principal_axes": [{"axis": "0.02 0.36 0.93", "force_constant_eV/Å²": 26.5, "own_wavenumber_cm⁻¹": 671, "quartiles_cm⁻¹": [600, 600, 790]}, {"axis": "-0.04 0.93 -0.35", "force_constant_eV/Å²": 23.8, "own_wavenumber_cm⁻¹": 636, "quartiles_cm⁻¹": [540, 580, 620]}, {"axis": "1.00 0.03 -0.03", "force_constant_eV/Å²": 22.1, "own_wavenumber_cm⁻¹": 613, "quartiles_cm⁻¹": [520, 570, 600]}]}], "own_wavenumber_of_O#1_along_its_stiffest_axis": {"by_method_cm⁻¹": {"r²SCAN": 671, "HSE06": 671, "PBEsol": 648, "RPBE": 651}, "methods'_range_as_%_of_their_mean": 3.5}, "bonds_by_method_Å": {"mean from O#1 to Si#2, Si#3 and Si#4": {"r²SCAN": 1.772, "HSE06": 1.772, "PBEsol": 1.783, "RPBE": 1.785}}, "host_crystal": {"primitive_cell_Å": ["3.0779 0.0000 0.0000", "-1.5390 2.6655 0.0000", "0.0000 0.0000 10.0772"], "supercell_matrices": {"96 sites": [[4, 2, 0], [-2, 2, 0], [1, 2, 1]]}}, "run_times": ["r²SCAN relaxation, force constants and local modes, in VASP, in the small cell (97 atoms): 1,007 s on 16 vCPUs (Intel Xeon).", "HSE06 relaxation and displacements, in VASP, in the small cell (97 atoms): 1,307 s on 32 vCPUs (AMD EPYC).", "PBEsol relaxation and displacements, in VASP, in the small cell (97 atoms): 240 s on 16 vCPUs (AMD EPYC).", "RPBE relaxation and displacements, in VASP, in the small cell (97 atoms): 347 s on 16 vCPUs (AMD EPYC).", "r²SCAN single point at another spin, in VASP, in the small cell (97 atoms): 214 s on 16 vCPUs (Intel Xeon)."]}